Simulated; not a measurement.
{"property": "nucleation of a metal on a surface: a small cluster, flat against heaped", "metal": "Pt", "atoms": 5, "substrate": "monolayer h-BN", "series": ["Pt clusters on monolayer h-BN, by the number of atoms", "Clusters of 5 atoms on monolayer h-BN, by the metal", "Clusters of 5 Pt atoms, by the substrate"], "slab": "It's one free-standing layer. Its cell has 50 atoms.", "method": "Plane-wave PAW DFT, with a dipole correction, a 2×2 k-mesh and 0.03 eV of Gaussian smearing, from which the energies are extrapolated to none. r²SCAN+rVV10 (cutoff 570 eV) chose the structures. PBEsol (510 eV) and rev-vdW-DF2 (510 eV) relaxed those again wherever they give a value, with no wider search. Each of these has its own lattice constant. In the DFT code each final energy had a search for lower electronic states with collinear spins, which doesn't try every magnetic order. There is no spin–orbit, zero-point or thermal term, and no vibrations were calculated. The free atom is in each method's lowest state, which needn't be the real atom's.", "search": "The learned potentials PET-MAD-S v1.6.0 and PET-OMat-S v1.0.0 (with D3) and a third one relaxed 470 random, grown and altered starts, and any that split or came within 4.3 Å of its periodic image was dropped. r²SCAN+rVV10 at 450 eV on a 1×1 k-mesh shifted off Γ began to relax 20 of their low structures, and went on with 9, of which 3 had the full settings. A potential also chose some of the relaxations' steps, but every structure here ends on DFT's own forces (at most 0.06 eV/Å, or 0.08 in the other relaxed methods).", "definitions": "A cluster is heaped if an atom sits on top of others, or stands over 1.2 Å above one and clearly further from the slab, so an upright one counts. Any other is called flat, and can be tilted, puckered or even three-dimensional. Either may be a saddle. One under which a bond of the slab has parted counts apart, as reacted. Reactions, alloying and defects weren't searched for. But for their difference, the energies are of the lower of flat and heaped, and a positive binding is a gain.", "known_errors": "This method missed our own marks against measurements. In r²SCAN+rVV10, dimers' binding on metals had a median error of 47% (0.09 eV; always guessing the measured median gives 34%), too strong in 6 of 14, with the right sign in 10 of 11 changes over 0.1 eV. Lone atoms' binding, nearly all on metals, had a median error of 26% (0.53 eV; always guessing the measured median gives 15%), too strong in 21 of 26, with the right sign in 48 of 62 changes over 0.1 eV. Whether the flat cluster of six is the lower gave the observed wetting in 50 of 59 pairs, and wrongly said 'wets' in 9 and 'does not wet' in 0, while guessing that metals alone are wetted gets 50. No nitride, silica or passivated face was among these. A search of twice the effort from another seed, on 25 random pairs of this sort, ended over 0.1 eV lower for 8 of 129 structures and as much higher for 1 (by at most 1.2 eV, or 11% of that one's binding against free atoms). It found 6 forms that the first hadn't, and missed 3. With a denser mesh (and a metal one layer thicker) or a wider sheet, the binding per atom of 12 clusters of four against free atoms moved by at most 0.09 eV (2%). Heaped less flat moved by at most 0.11 eV (10% of its mean size), but for one case whose new search missed the lowest heap, by 2.0 eV.", "doubts": ["Some of these results are doubtful; see the notes after them."], "energies_eV": {"binding per atom, against lone adatoms": {"r²SCAN+rVV10": 1.86, "PBEsol": 1.8, "rev-vdW-DF2": 1.75}, "binding of the last atom, against a lone adatom": {"r²SCAN+rVV10": 2.35, "PBEsol": 2.21, "rev-vdW-DF2": 2.3}, "energy per atom over the bulk metal": {"r²SCAN+rVV10": 2.55, "PBEsol": 2.52, "rev-vdW-DF2": 2.35}, "binding per atom, against free atoms": {"r²SCAN+rVV10": 3.56, "PBEsol": 3.89, "rev-vdW-DF2": 3.55}, "binding against two clusters, of 3 and 2 atoms": {"r²SCAN+rVV10": 3.36, "PBEsol": 3.53, "rev-vdW-DF2": 3.3}}, "agreement_on_the_sign": {"binding per atom, against lone adatoms": "all 3 methods agree"}, "forms_not_found": {"flat": "Of the flat structures that r²SCAN+rVV10 followed, 9 became heaped."}, "structures_in_r²SCAN+rVV10": {"surface_cell_ang": [[12.5, 0.0], [6.25, 10.82]], "heaped": {"shape": "planar", "raised_atoms": 3, "distances_between_neighbours_ang": [2.39, 2.4, 2.45, 2.46, 2.53, 2.53], "each_atom's_nearest_in_the_slab_ang": ["N 2.15", "N 4.60", "N 4.61", "N 2.15", "N 3.62"], "heights_over_the_clean_slab's_highest_atom_but_H_ang": [2.24, 4.68, 4.68, 2.23, 3.57], "largest_move_of_a_slab_atom_but_H_ang": 0.13, "bader_charge_e": -0.13, "atoms'_Hirshfeld_moments_muB": [0.0, 0.7, 0.7, 0.0, 0.6], "moment_of_the_cell_muB": 2.0, "highest_filled_and_lowest_empty_level_on_the_mesh_from_the_vacuum_eV": [-5.18, -4.75], "binding_within_the_cluster_lifted_off_and_frozen_eV": 14.98, "binding_of_that_frozen_cluster_to_the_slab_eV": 2.84, "distance_to_its_periodic_image_ang": 7.9, "atoms_from_its_middle_ang": ["Pt -0.94 1.75 -1.24", "Pt -1.04 1.50 1.20", "Pt 0.22 -0.53 1.20", "Pt 0.39 -0.40 -1.25", "Pt 1.36 -2.32 0.09"], "nearest_slab_atoms_ang": ["N 0.48 -0.36 -3.40", "N -0.77 1.82 -3.38", "B -2.05 1.08 -3.35", "B -0.80 -1.10 -3.39", "B 0.51 1.11 -3.37", "B -0.77 3.28 -3.40", "B 1.75 -1.09 -3.43", "N -3.28 1.81 -3.46", "N -2.03 -0.36 -3.46", "N -0.77 -2.53 -3.50", "N -2.03 3.98 -3.43", "N 1.73 -2.53 -3.51"]}}, "lone_adatom": {"binding_against_the_free_atom_eV": {"r²SCAN+rVV10": 1.71, "PBEsol": 2.1, "rev-vdW-DF2": 1.81}, "in_r²SCAN+rVV10": {"each_atom's_nearest_in_the_slab_ang": ["N 2.00"], "heights_over_the_clean_slab's_highest_atom_but_H_ang": [2.13], "largest_move_of_a_slab_atom_but_H_ang": 0.16, "bader_charge_e": -0.1, "atoms'_Hirshfeld_moments_muB": [0.0], "moment_of_the_cell_muB": 0.0, "highest_filled_and_lowest_empty_level_on_the_mesh_from_the_vacuum_eV": [-5.32, -3.24]}}, "free_atom's_unpaired_electrons": {"r²SCAN+rVV10": 2.0, "PBEsol": 2.0, "rev-vdW-DF2": 2.0, "HSE06+D3(BJ)": 2.0}, "bulk_metal_cohesive_energy_eV": {"r²SCAN+rVV10": 6.11, "PBEsol": 6.41, "rev-vdW-DF2": 5.9}, "clean_slab_in_r²SCAN+rVV10": {"band_edges_from_the_vacuum_on_a_3x3_mesh_through_Gamma_eV": [-6.04, -0.84]}, "other_runs": "Those of the lone adatom, the clean slab and the other references are in this pair's record of two atoms, and each smaller cluster's in its own.", "notes_on_the_results": {"doubts": ["The program questioned the state or energy of the free atom in PBEsol (fractionally_occupied_shell) and the free atom in rev-vdW-DF2 (fractionally_occupied_shell)."]}, "run_times": ["relaxations with a learned potential, and not DFT, 5 runs (55 atoms): 1 to 12 s each on one shared H100.", "search for a cluster's structures on the learned potential PET-MAD-S v1.6.0 (55 atoms): 269 s on 8 vCPUs (Intel Xeon).", "search for a cluster's structures on the learned potential PET-OMat-S v1.0.0 (55 atoms): 254 s on 8 vCPUs (Intel Xeon).", "r²SCAN+rVV10 points of a first look at a cluster, in the DFT code, 5 runs (55 atoms): 57 to 76 s each on 8 vCPUs (AMD EPYC, Intel Xeon).", "r²SCAN+rVV10 points of a first look at a cluster (first steps chosen on PET-MAD-S v1.6.0, corrected to them), in the DFT code, 4 runs (55 atoms): 53 to 86 s each on 8 vCPUs (AMD EPYC).", "r²SCAN+rVV10 points of a first look at a cluster (first steps chosen on PET-OMat-S v1.0.0, corrected to them), in the DFT code, 11 runs (55 atoms): 64 to 461 s each on 8 vCPUs (AMD EPYC, Intel Xeon).", "r²SCAN+rVV10 points that relax a cluster (first steps chosen on PET-OMat-S v1.0.0, corrected to them), in the DFT code, 5 runs (55 atoms): 373 to 1,171 s each on 8 vCPUs (AMD EPYC, AMD EPYC 9755, Intel Xeon).", "r²SCAN+rVV10 points that relax a cluster, in the DFT code, 3 runs (55 atoms): 50 to 130 s each on 8 vCPUs (AMD EPYC, AMD EPYC 9755, Intel Xeon).", "r²SCAN+rVV10 points that relax a cluster (first steps chosen on PET-MAD-S v1.6.0, corrected to them), in the DFT code (55 atoms): 124 s on 8 vCPUs (Intel Xeon).", "r²SCAN+rVV10 points that relax a cluster, with the search for lower states, in the DFT code, 2 runs (55 atoms): 201 to 957 s each on 16 vCPUs (AMD EPYC).", "r²SCAN+rVV10 points that relax a cluster, with the search for lower states (first steps chosen on PET-MAD-S v1.6.0, corrected to them), in the DFT code (55 atoms): 196 s on 16 vCPUs (AMD EPYC).", "PBEsol points that relax a cluster, with the search for lower states, in the DFT code (55 atoms): 215 s on 16 vCPUs (Intel Xeon).", "rev-vdW-DF2 points that relax a cluster, with the search for lower states, in the DFT code (55 atoms): 306 s on 16 vCPUs (AMD EPYC 9755).", "r²SCAN+rVV10 single points of a cluster lifted off its slab, with the search for lower states, in the DFT code (5 atoms): 927 s on 8 vCPUs (Intel Xeon)."]}